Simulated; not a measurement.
{"material": "P4/nbm BaAl₂Te₄(100) on I4₁/a BaMoO₄(101)", "family": "junctions of semiconductors and insulators", "design": {"substrate": "BaMoO4", "film": "BaAl2Te4", "fit": 1}, "method": "One abrupt interface between two stoichiometric slabs in vacuum, at 0 K, with the film strained to the substrate. Indices are on the axes of each space group's standard setting. Each crystal was relaxed beforehand in r²SCAN+rVV10 in VASP. The learned potential PET-MAD ranked its faces and endings, and with D3 chose the arrangement, and but for magnetic metals and some other magnets set the film's thinning and inner displacements and each slab's far face, which DFT holds as they are. r²SCAN+rVV10 in our DFT code (PAW, 480 eV, dipole correction) relaxed up to 6 Å on each side of the interface, and the same atoms of each slab alone, for up to three pairs of endings. The values are those of the pair with the highest work of separation less the cost of its two cuts, which is the potential's less what the bare slabs gain in DFT. Band edges are those of the unstrained bulk crystals in HSE06, plus any spin–orbit shift from r²SCAN in VASP, lined up by the atoms' potentials in each slab's middle, and followed to the interface along any field there.", "check_against_measurements": {"summary": "The valence offsets were compared with published measurements on 103 pairs, whatever face was measured, and the conduction offsets on 40, many of them derived from measured gaps. They were 0.91 and 0.93 eV off (root mean square). Half of the valence offsets were within 0.38 eV, but 19 missed by over 1 eV, and the worst by 3.9 eV. Sorted afterwards, those with a face that is said to be made neutral by a partly filled plane, or with a warning of a field, did no better than predicting no change, and those with a gap of over 6 eV were about 1.2 eV off. The work and the dipole are unchecked. About a fifth of the library was added after this comparison: most of its magnets, ordered alloys and semimetals, every crystal of over 24 atoms, and those with Pr, Nd or a noble gas.", "properties": {"valence offset": {"bar": "missed, with a mean error in a change of 0.92 eV, against a bar of 0.35 and 1.76 for predicting no change", "least_change_taken_as_resolved": "0.95 eV"}, "conduction offset": {"bar": "missed, with a mean error in a change of 0.70 eV, against a bar of 0.35 and 1.42 for predicting no change", "least_change_taken_as_resolved": "0.95 eV"}}}, "known_limit": "Our DFT code often warns that a k-mesh, which is shifted off Γ, lacks the crystal's symmetry. For 107 bulk crystals with that warning, the HSE06 gaps were within 0.1 eV of VASP's. Its effect on the slabs is untested.", "warnings": ["Nothing tests how far the two crystals would react in time, or whether this interface could be grown. Other faces, endings or oxygen contents can give very different values."], "substrate": {"formula": "BaMoO4", "space_group": "I4_1/a", "lattice_lengths_A": [5.588, 5.588, 12.626], "face": "(101)", "cells_in_the_ending": 1, "outer_planes_before_relaxing": "BaO, O at 0.5 Å, O at 1.0 Å, MoO at 1.4 Å", "on_the_relaxed_bare_face": "each element's outermost atom lies at a depth of 0.0 Å for O, 0.1 Å for Ba and 1.1 Å for Mo", "hse06_gap_eV": 5.52, "r2scan_rvv10_gap_without_spin_orbit_coupling_eV": 4.45, "spin_orbit_coupling_included": true, "bare_ionisation_energy_eV": 6.6, "bare_electron_affinity_eV": 1.08}, "film": {"formula": "BaAl2Te4", "space_group": "P4/nbm", "lattice_lengths_A": [8.543, 8.543, 6.718], "face": "(100)", "cells_in_the_ending": 1, "outer_planes_before_relaxing": "Te₂, BaAl₂ at 1.4 Å, Te₂ at 2.9 Å", "on_the_relaxed_bare_face": "each element's outermost atom lies at a depth of 0.0 Å for Te, 1.4 Å for Al and 1.6 Å for Ba", "note": "The lattice lengths are the unstrained crystal's, and the bare levels the strained film's.", "hse06_gap_eV": 2.01, "r2scan_rvv10_gap_without_spin_orbit_coupling_eV": 1.94, "spin_orbit_coupling_included": true, "bare_ionisation_energy_eV": 5.73, "bare_electron_affinity_eV": 3.72}, "fit": "2 cells of BaAl₂Te₄(100) on 3 of BaMoO₄(101), with [011] along [1-3-1], in 115.7 Å² and 214 atoms; the film is strained by +2.8% and −1.9% in the plane and −0.1% along its normal", "values": {"valence_offset_eV": 2.57, "conduction_offset_eV": -0.94, "work_of_separation_J_per_m2": 0.24, "shortest_distance_across_A": 2.73, "interface_dipole_eV": 1.7, "alignment": "straddling (type I), with the lower conduction edge in BaAl₂Te₄ and the higher valence edge in BaAl₂Te₄"}, "standard_errors": {}, "definitions": {"valence_offset_eV": "The film's valence edge less the substrate's.", "conduction_offset_eV": "The film's conduction edge less the substrate's.", "work_of_separation_J_per_m2": "The energy to part the interface into two relaxed slabs, with the film still strained.", "shortest_distance_across_A": "The shortest distance between an atom of the substrate and one of the film.", "interface_dipole_eV": "How far joining raises the film's levels against the substrate's, from where a common vacuum level puts them."}, "search": ["the learned potential PET-MAD, with D3's dispersion, relaxed 32 placings, and has a work of separation of 0.25 J/m² for this one", "BaMoO₄ ends, before relaxing and in one cell of its face, in BaO, O at 0.5 Å, O at 1.0 Å, MoO at 1.4 Å", "BaAl₂Te₄ ends, before relaxing and in one cell of its face, in Te₂, BaAl₂ at 1.4 Å, Te₂ at 2.9 Å"], "other_endings": [], "bonding": "shortest distance across 2.73 Å (Ba–O, the film's atom first); contacts within 1.17 times their covalent radii and 0.7 Å of both atoms' shortest: Ba–O 1.7 per nm² at 2.73–2.76 Å, Te–Ba 3.5 per nm² at 3.43–3.95 Å", "structure": {"cell_A": [[8.382, 6.904, 0.0], [-8.382, 6.904, 0.0], [0.0, 0.0, 56.0]], "symbols": "Ba O O O Mo O O Mo O O O Ba Ba O O O Mo O O Mo O O O Ba Ba O O O Mo O O Mo O O O Ba Ba O O O Mo O O Mo O O O Ba Ba O O O Mo O O Mo O O O Ba Ba O O O Mo O O Mo O O O Ba Ba O O O Mo O O Mo O O O Ba Ba O O O Mo O O Mo O O O Ba Ba O O O Mo O O Mo O O O Ba Ba O O O Mo O O Mo O O O Ba Ba O O O Mo O O Mo O O O Ba Ba O O O Mo O O Mo O O O Ba Te Te Ba Al Al Te Te Te Te Ba Al Al Te Te Te Te Ba Al Al Te Te Te Te Ba Al Al Te Te Te Te Ba Al Al Te Te Te Te Ba Al Al Te Te Te Te Ba Al Al Te Te Te Te Ba Al Al Te Te Te Te Ba Al Al Te Te Te Te Ba Al Al Te Te", "substrate_atoms": 144, "positions_from_the_learned_potential_A": [[0.08, 8.84, 7.32], [-3.85, 6.78, 7.2], [0.6, 11.35, 7.5], [3.41, 10.13, 8.07], [0.05, 12.84, 8.27], [-1.33, 7.01, 8.53], [1.45, 8.73, 9.52], [2.79, 9.88, 9.69], [-3.49, 5.57, 9.85], [2.14, 11.34, 10.47], [-1.47, 9.27, 10.7], [0.01, 6.99, 10.96], [0.0, 11.04, 12.24], [1.5, 8.78, 12.48], [-7.69, 6.72, 12.73], [-4.9, 5.65, 13.2], [2.79, 8.15, 13.51], [-1.5, 9.34, 13.74], [1.5, 10.98, 14.56], [-5.59, 5.27, 14.79], [2.1, 7.77, 15.1], [-6.28, 6.7, 15.58], [-4.29, 4.64, 15.82], [0.0, 9.28, 16.07], [0.0, 13.3, 17.35], [1.5, 11.04, 17.59], [3.49, 8.98, 17.84], [0.69, 7.91, 18.31], [2.79, 10.41, 18.62], [-4.29, 4.7, 18.85], [-6.89, 6.34, 19.67], [0.0, 7.53, 19.9], [2.1, 10.03, 20.21], [-0.69, 8.96, 20.69], [-4.29, 6.9, 20.94], [0.0, 11.55, 21.18], [2.81, 8.67, 22.46], [-6.94, 6.32, 22.76], [-4.84, 4.32, 22.93], [0.71, 10.05, 23.53], [-5.55, 5.76, 23.7], [1.34, 6.87, 23.8], [-1.49, 8.65, 24.84], [-0.09, 9.73, 25.09], [-6.0, 5.45, 25.37], [-0.61, 11.26, 25.81], [0.99, 8.89, 26.18], [-2.92, 6.79, 26.07], [-5.51, 8.84, 7.32], [7.33, 6.78, 7.2], [3.39, 4.45, 7.5], [-2.18, 10.13, 8.07], [2.85, 5.93, 8.27], [-6.92, 7.01, 8.53], [-4.14, 8.73, 9.52], [-2.79, 9.88, 9.69], [-0.69, 12.48, 9.85], [4.93, 4.43, 10.47], [1.33, 2.36, 10.7], [-5.58, 6.99, 10.96], [2.79, 4.14, 12.24], [-4.09, 8.78, 12.48], [3.49, 6.72, 12.73], [6.28, 5.65, 13.2], [-2.79, 8.15, 13.51], [1.3, 2.44, 13.74], [4.29, 4.08, 14.56], [5.59, 5.27, 14.79], [-3.49, 7.77, 15.1], [4.9, 6.7, 15.58], [-1.5, 11.54, 15.82], [2.79, 2.38, 16.07], [2.79, 6.4, 17.35], [4.29, 4.14, 17.59], [-2.1, 8.98, 17.84], [-4.9, 7.91, 18.31], [-2.79, 10.41, 18.62], [-1.5, 11.6, 18.85], [4.29, 6.34, 19.67], [-5.59, 7.53, 19.9], [-3.49, 10.03, 20.21], [2.1, 2.06, 20.69], [6.89, 6.9, 20.94], [2.79, 4.64, 21.18], [-2.79, 8.7, 22.42], [4.33, 6.47, 22.75], [-2.09, 11.29, 22.98], [3.46, 3.18, 23.36], [5.6, 5.8, 23.81], [-4.23, 6.94, 23.84], [1.51, 1.57, 24.79], [2.82, 2.77, 24.97], [4.83, 5.43, 25.33], [2.11, 4.17, 25.73], [-4.3, 9.03, 26.0], [-8.21, 6.77, 26.24], [5.67, 8.84, 7.32], [1.74, 6.78, 7.2], [-2.2, 4.45, 7.5], [0.62, 3.23, 8.07], [-2.74, 5.93, 8.27], [4.26, 7.01, 8.53], [-1.35, 1.82, 9.52], [0.0, 2.98, 9.69], [2.1, 5.57, 9.85], [-0.66, 4.43, 10.47], [4.12, 9.27, 10.7], [5.59, 6.99, 10.96], [-2.79, 4.14, 12.24], [-1.3, 1.88, 12.48], [-2.1, 6.72, 12.73], [0.69, 5.65, 13.2], [0.0, 1.25, 13.51], [4.09, 9.34, 13.74], [-1.3, 4.08, 14.56], [0.0, 5.27, 14.79], [-0.69, 0.87, 15.1], [-0.69, 6.7, 15.58], [1.3, 4.64, 15.82], [-2.79, 2.38, 16.07], [-2.79, 6.4, 17.35], [-1.3, 4.14, 17.59], [0.69, 2.08, 17.84], [6.28, 7.91, 18.31], [0.0, 3.51, 18.62], [1.3, 4.7, 18.85], [-1.3, 6.34, 19.67], [5.59, 7.53, 19.9], [-0.69, 3.13, 20.21], [4.9, 8.96, 20.69], [1.3, 6.9, 20.94], [-2.79, 4.64, 21.18], [-0.01, 1.72, 22.5], [-1.4, 6.36, 22.76], [0.54, 4.28, 22.95], [-1.94, 3.16, 24.31], [-0.04, 5.76, 23.73], [6.9, 6.99, 24.13], [4.17, 8.69, 25.29], [-2.78, 2.69, 25.77], [-0.58, 5.61, 25.39], [-3.18, 4.09, 26.83], [-1.79, 1.75, 26.96], [2.54, 6.65, 26.13], [-5.33, 4.66, 48.8], [0.14, 1.21, 48.8], [-2.59, 2.94, 47.21], [1.6, 2.93, 47.45], [-6.79, 6.39, 47.42], [-5.37, 8.12, 45.98], [0.2, 11.56, 45.98], [-4.01, 4.67, 44.51], [-1.18, 1.2, 44.51], [1.6, 2.93, 43.09], [-2.59, 2.93, 43.09], [5.79, 6.39, 43.1], [-3.99, 8.1, 41.66], [-1.19, 11.57, 41.66], [-5.38, 4.67, 40.26], [0.2, 1.2, 40.25], [-2.59, 2.94, 38.83], [1.6, 2.94, 38.83], [-6.79, 6.39, 38.82], [-5.37, 8.11, 37.39], [0.19, 11.57, 37.39], [-4.0, 4.66, 35.98], [-1.19, 1.21, 35.99], [1.6, 2.93, 34.55], [-2.59, 2.93, 34.55], [5.79, 6.39, 34.56], [-4.01, 8.11, 33.14], [-1.17, 11.57, 33.14], [-5.25, 4.67, 31.71], [0.06, 1.36, 31.55], [-2.41, 3.11, 29.25], [1.65, 2.97, 30.18], [-6.81, 6.39, 30.45], [-5.38, 7.99, 28.88], [0.12, 11.55, 29.06], [3.05, 4.66, 48.8], [0.14, 8.11, 48.8], [-2.59, 9.85, 47.21], [1.6, 9.84, 47.45], [1.6, 6.39, 47.42], [3.01, 8.12, 45.98], [0.2, 4.66, 45.98], [4.38, 4.67, 44.51], [-1.18, 8.11, 44.51], [1.6, 9.84, 43.09], [-2.59, 9.84, 43.09], [-2.59, 6.39, 43.1], [4.39, 8.1, 41.66], [-1.19, 4.67, 41.66], [3.0, 4.67, 40.26], [0.2, 8.11, 40.25], [-2.59, 9.84, 38.83], [1.6, 9.84, 38.83], [1.6, 6.39, 38.82], [3.01, 8.11, 37.39], [0.19, 4.66, 37.39], [4.38, 4.66, 35.98], [-1.19, 8.11, 35.99], [1.6, 9.84, 34.55], [-2.59, 9.84, 34.55], [-2.59, 6.39, 34.56], [4.41, 8.1, 33.14], [-1.21, 4.68, 33.11], [3.05, 4.61, 31.76], [0.16, 8.12, 31.74], [-2.61, 9.84, 30.43], [1.64, 9.87, 30.38], [1.65, 6.4, 30.43], [3.16, 8.11, 29.17], [0.51, 4.83, 28.69]], "relaxed_positions_A": [[0.08, 8.84, 7.32], [-3.85, 6.78, 7.2], [0.6, 11.35, 7.5], [3.41, 10.13, 8.07], [0.05, 12.84, 8.27], [-1.33, 7.01, 8.53], [1.45, 8.73, 9.52], [2.79, 9.88, 9.69], [-3.49, 5.57, 9.85], [2.14, 11.34, 10.47], [-1.47, 9.27, 10.7], [0.01, 6.99, 10.96], [0.0, 11.04, 12.24], [1.5, 8.78, 12.48], [-7.69, 6.72, 12.73], [-4.9, 5.65, 13.2], [2.79, 8.15, 13.51], [-1.5, 9.34, 13.74], [1.5, 10.98, 14.56], [-5.59, 5.27, 14.79], [2.1, 7.77, 15.1], [-6.28, 6.7, 15.58], [-4.29, 4.64, 15.82], [0.0, 9.28, 16.07], [0.0, 13.3, 17.35], [1.5, 11.04, 17.59], [3.49, 8.98, 17.84], [0.69, 7.91, 18.31], [2.79, 10.41, 18.62], [-4.29, 4.7, 18.85], [-6.89, 6.34, 19.67], [0.0, 7.53, 19.9], [2.1, 10.03, 20.21], [-0.69, 8.96, 20.69], [-4.29, 6.9, 20.94], [0.0, 11.55, 21.18], [2.82, 8.69, 22.48], [-6.95, 6.35, 22.75], [-4.85, 4.33, 22.92], [0.69, 10.04, 23.39], [-5.55, 5.77, 23.68], [1.3, 6.93, 23.79], [-1.44, 8.59, 24.8], [-0.07, 9.73, 24.98], [-6.02, 5.44, 25.33], [-0.63, 11.25, 25.66], [1.07, 8.97, 26.07], [-2.89, 6.76, 26.03], [-5.51, 8.84, 7.32], [7.33, 6.78, 7.2], [3.39, 4.45, 7.5], [-2.18, 10.13, 8.07], [2.85, 5.93, 8.27], [-6.92, 7.01, 8.53], [-4.14, 8.73, 9.52], [-2.79, 9.88, 9.69], [-0.69, 12.48, 9.85], [4.93, 4.43, 10.47], [1.33, 2.36, 10.7], [-5.58, 6.99, 10.96], [2.79, 4.14, 12.24], [-4.09, 8.78, 12.48], [3.49, 6.72, 12.73], [6.28, 5.65, 13.2], [-2.79, 8.15, 13.51], [1.3, 2.44, 13.74], [4.29, 4.08, 14.56], [5.59, 5.27, 14.79], [-3.49, 7.77, 15.1], [4.9, 6.7, 15.58], [-1.5, 11.54, 15.82], [2.79, 2.38, 16.07], [2.79, 6.4, 17.35], [4.29, 4.14, 17.59], [-2.1, 8.98, 17.84], [-4.9, 7.91, 18.31], [-2.79, 10.41, 18.62], [-1.5, 11.6, 18.85], [4.29, 6.34, 19.67], [-5.59, 7.53, 19.9], [-3.49, 10.03, 20.21], [2.1, 2.06, 20.69], [6.89, 6.9, 20.94], [2.79, 4.64, 21.18], [-2.77, 8.71, 22.43], [4.29, 6.45, 22.77], [-2.1, 11.3, 22.98], [3.46, 3.16, 23.33], [5.6, 5.81, 23.8], [-4.23, 6.95, 23.83], [1.5, 1.59, 24.8], [2.83, 2.78, 24.96], [4.87, 5.45, 25.35], [2.17, 4.22, 25.69], [-4.26, 9.03, 25.95], [-8.25, 6.75, 26.18], [5.67, 8.84, 7.32], [1.74, 6.78, 7.2], [-2.2, 4.45, 7.5], [0.62, 3.23, 8.07], [-2.74, 5.93, 8.27], [4.26, 7.01, 8.53], [-1.35, 1.82, 9.52], [0.0, 2.98, 9.69], [2.1, 5.57, 9.85], [-0.66, 4.43, 10.47], [4.12, 9.27, 10.7], [5.59, 6.99, 10.96], [-2.79, 4.14, 12.24], [-1.3, 1.88, 12.48], [-2.1, 6.72, 12.73], [0.69, 5.65, 13.2], [0.0, 1.25, 13.51], [4.09, 9.34, 13.74], [-1.3, 4.08, 14.56], [0.0, 5.27, 14.79], [-0.69, 0.87, 15.1], [-0.69, 6.7, 15.58], [1.3, 4.64, 15.82], [-2.79, 2.38, 16.07], [-2.79, 6.4, 17.35], [-1.3, 4.14, 17.59], [0.69, 2.08, 17.84], [6.28, 7.91, 18.31], [0.0, 3.51, 18.62], [1.3, 4.7, 18.85], [-1.3, 6.34, 19.67], [5.59, 7.53, 19.9], [-0.69, 3.13, 20.21], [4.9, 8.96, 20.69], [1.3, 6.9, 20.94], [-2.79, 4.64, 21.18], [-0.02, 1.74, 22.51], [-1.41, 6.35, 22.75], [0.58, 4.3, 22.93], [-1.91, 3.16, 24.18], [-0.04, 5.77, 23.71], [6.87, 7.03, 24.09], [4.19, 8.68, 25.15], [-2.75, 2.67, 25.64], [-0.58, 5.58, 25.37], [-3.17, 4.07, 26.68], [-1.78, 1.73, 26.84], [2.57, 6.72, 26.07], [-5.34, 4.65, 48.78], [0.14, 1.2, 48.78], [-2.59, 2.93, 47.19], [1.59, 2.92, 47.43], [-6.79, 6.38, 47.4], [-5.38, 8.1, 45.96], [0.19, 11.55, 45.96], [-4.01, 4.66, 44.49], [-1.18, 1.19, 44.49], [1.59, 2.92, 43.07], [-2.59, 2.92, 43.07], [5.79, 6.38, 43.08], [-3.99, 8.09, 41.64], [-1.19, 11.56, 41.64], [-5.39, 4.66, 40.23], [0.19, 1.19, 40.23], [-2.6, 2.93, 38.8], [1.6, 2.92, 38.8], [-6.79, 6.38, 38.79], [-5.38, 8.1, 37.37], [0.19, 11.55, 37.37], [-4.0, 4.65, 35.96], [-1.19, 1.2, 35.97], [1.59, 2.92, 34.53], [-2.59, 2.92, 34.53], [5.79, 6.38, 34.54], [-4.02, 8.09, 33.11], [-1.17, 11.56, 33.11], [-5.25, 4.66, 31.67], [0.03, 1.33, 31.48], [-2.4, 3.06, 29.14], [1.64, 2.95, 30.16], [-6.82, 6.36, 30.41], [-5.39, 7.97, 28.84], [0.14, 11.51, 29.0], [3.05, 4.65, 48.78], [0.14, 8.1, 48.78], [-2.59, 9.83, 47.19], [1.59, 9.82, 47.43], [1.59, 6.38, 47.4], [3.0, 8.1, 45.96], [0.19, 4.65, 45.96], [4.37, 4.66, 44.49], [-1.18, 8.1, 44.49], [1.59, 9.82, 43.07], [-2.59, 9.83, 43.07], [-2.59, 6.38, 43.08], [4.39, 8.09, 41.64], [-1.19, 4.66, 41.64], [2.99, 4.66, 40.23], [0.19, 8.1, 40.23], [-2.6, 9.83, 38.8], [1.6, 9.83, 38.8], [1.59, 6.38, 38.79], [3.01, 8.1, 37.37], [0.19, 4.65, 37.37], [4.38, 4.65, 35.96], [-1.19, 8.1, 35.97], [1.59, 9.82, 34.53], [-2.59, 9.83, 34.53], [-2.59, 6.38, 34.54], [4.41, 8.09, 33.11], [-1.22, 4.66, 33.07], [3.03, 4.59, 31.73], [0.15, 8.11, 31.71], [-2.62, 9.85, 30.4], [1.64, 9.85, 30.36], [1.64, 6.38, 30.41], [3.16, 8.09, 29.15], [0.51, 4.83, 28.65]], "largest_force_eV_per_A": 0.059}, "run_times": ["structure search with the learned potential PET-MAD and D3 (214 atoms): 517 s on 16 vCPUs (AMD EPYC).", "r²SCAN+rVV10 potentials and edges of a bulk crystal in our DFT code, 2 runs (12 to 14 atoms): 6 to 7 s each on 16 vCPUs (AMD EPYC).", "HSE06 band edges of a bulk crystal in our DFT code, 2 runs (12 to 14 atoms): 9 to 13 s each on 16 vCPUs (AMD EPYC, Intel Xeon).", "r²SCAN+rVV10 relaxation of a slab in our DFT code, 3 runs (70 to 214 atoms): 165 to 898 s each on 16 vCPUs (Intel Xeon).", "r²SCAN+rVV10 single point of a slab in our DFT code, 3 runs (70 to 214 atoms): 89 to 266 s each on 16 vCPUs (Intel Xeon)."]}